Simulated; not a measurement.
{"reaction": "Ti(CH3)Cl3 + AlH3 → TiHCl3 + AlH2(CH3)", "what": "Exchange of ligands in the gas: CH3 on Ti changes places with H on the Al of AlH3.", "about": "One reaction of two uncharged molecules in the gas. The first is a precursor for atomic layer or chemical vapour deposition, a fragment of one or the product of its earlier exchanges, and the other a co-reactant, etchant, by-product or radical that it may meet. Such reactions run where doses overlap, and are only analogues of those on a surface. The reaction was listed by rule, so the same pair may react faster in another way, and its molecules may never have been made. Each is taken as a monomer, though some, such as BH3 and many of Al's, dimerise. Formulas show which atoms are joined, and no multiple bonds.", "method": {"program": "PySCF 2.15.1, in Gaussian basis sets with density fitting. Elements beyond Kr have scalar-relativistic core potentials, and lighter ones no relativity.", "search": "The learned potential OrbMol-v2 searched each molecule's shapes, conformers and spins. It sought the path from random guesses with the bonds half made, and by drawing the free molecules together, and followed each saddle down on both sides. Isomers of one complex are taken to interconvert freely.", "structures": "The lowest few forms of each molecule and the lowest path's saddles were relaxed in ωB97X-D3(BJ), in def2-TZVP with def2-SVP on C and H. So were that path's intermediates, and the reactants' complex and the deepest one where the potential binds them by over 34 kJ/mol, in one whole spin. That functional also gave the harmonic vibrations (by finite differences), the dipoles, the Mayer bond orders and the Hirshfeld charges, whose free atoms are spherical, spin-restricted Hartree–Fock ones.", "energies": "Single points on those structures in def2-TZVPD, with no counterpoise correction. ωB97M-V is the main method, and each molecule has the spin that is lowest in it. Open shells are unrestricted, and so is a singlet saddle, pair's complex or molecule with a partly filled d shell, where ωB97X-D3(BJ) finds that lower. Those states were tested for stability only in that functional, from which the others start. The d⁰ molecules of Cr, Ru and Os were tested too, unless a doubt says otherwise, but are taken as open shells only where all four functionals prefer that by 8 kJ/mol or more, since exact exchange favours it. Other singlet molecules are restricted and untested. r²SCAN has no exact exchange, and usually puts barriers too low. Spin–orbit coupling is left out, but for the levels of free O, OH and halogen atoms, which are from separate first-order PBE0 runs in our DFT code.", "CCSD(T)": "On restricted Hartree–Fock orbitals with a frozen core, in def2-TZVPP, plus MP2's change on going to def2-QZVPP. It isn't extrapolated to a complete basis. Transition metals' outer s and p shells, and the d shells of Ga to Br and In to I, are correlated in these valence bases with no counterpoise correction, which overbinds their saddles and complexes (by up to 26 kJ/mol, or 39%, in a few tests in MP2).", "thermal_terms": "Ideal gases at 1 bar, of rigid rotors with unscaled harmonic vibrations, each in one conformer. The entropy of modes under about 100 cm⁻¹ is damped by Grimme's formula. All the methods share these terms.", "rates": "Transition-state theory from the free reactants over each saddle, with Eckart's tunnelling. That is in series with their meeting, as hard spheres 5 Å across, and with the products' parting, by detailed balance with such a meeting (or for a single product, with its falling apart at kT/h). They're forward rates, in the limit of high pressure, with any complex in a steady state. An error of 10 kJ/mol changes one eightfold at 300 °C. The shared entropies' error can be tenfold too, and isn't in the spread."}, "known_errors": ["Against measurements on small molecules, ωB97M-V missed three of our five marks. Its reaction enthalpies are off by 7 kJ/mol on average (8%) in 27 cases with no transition metal, which passed, and by 20 (24%) in 14 with one, which missed. Its 16 rates of abstraction are off threefold on average, which passed. Its 12 other rates are off twentyfold, and their changes between like cases by 106%, which missed. The worst are its only two of transition metals: Ti(NMe2)4 with NH3 is ten million times too slow, for no known reason, and Fe(CO)4 with H2, which changes spin, 20,000 times too fast. Its 20 activation energies are off by 7 kJ/mol (42%), which missed. In that order CCSD(T), which lacks that Ti case, is off by 6%, 16%, elevenfold, eightfold and 21%. Four more cases have no calculated rate. Nearly all the rates are of silanes and germanes, and none is of Mo, W, Ru, Rh or Ir, nor of an exchange between centres, a silylation, an addition to an oxo or a transfer of O.", "In 47 random cases with a rate, most of them small, a separate search from other random starts gave one over ten times higher in 1 (2%), by 300,000 times, and over ten times lower in 2.", "DFT refines only the potential's lowest saddle for a stage, unless that fails. "], "molecules": {"Ti(CH3)Cl3": {"spin": "singlet", "reacting_bonds": ["Ti–C 2.01 Å, order 1.20"], "dipole_D": 1.74, "symmetry_number": 3}, "AlH3": {"spin": "singlet", "reacting_bonds": ["Al–H 1.59 Å, order 0.95"], "charges_e": ["Al +0.49"], "dipole_D": 0.0, "symmetry_number": 6}, "TiHCl3": {"spin": "singlet", "reacting_bonds": ["Ti–H 1.65 Å, order 0.97"], "dipole_D": 0.0, "symmetry_number": 3}, "AlH2(CH3)": {"spin": "singlet", "reacting_bonds": ["Al–C 1.95 Å, order 1.07"], "charges_e": ["Al +0.52"], "dipole_D": 0.82, "symmetry_number": 2}}, "reaction_enthalpy_at_298_K_kJ_mol": {"ωB97M-V": 13.2, "PW6B95-D3(BJ)": 17.2, "PBE0-D3(BJ)": 17.9, "r²SCAN-D4": 20.2, "CCSD(T)": 18.2, "range": "7.0 kJ/mol, 40% of their mean size", "signs": "agree"}, "of_which_zero_point_kJ_mol": 2.5, "reaction_entropy_at_298_K_J_mol_K": 25.5, "ωB97M-V_reaction_free_energy_at_1_bar_kJ_mol": {"100 °C": 4.0, "200 °C": 1.9, "300 °C": 0.0, "400 °C": -1.9}, "paths": [{"whole_spin": "singlet", "tries": 192, "path": "The lowest found. A lower one may exist.", "stages": [{"saddle_between": "the reactants' complex and an intermediate with both the old and the new bonds, by descents in DFT", "imaginary_mode_cm-1": "211i", "enthalpy_over_the_free_reactants_at_298_K_kJ_mol": {"ωB97M-V": 0.6, "PW6B95-D3(BJ)": -9.2, "PBE0-D3(BJ)": -7.7, "r²SCAN-D4": -2.4, "CCSD(T)": 0.5, "range": "9.8 kJ/mol, of values near zero", "signs": "too near zero to tell"}, "of_which_zero_point_kJ_mol": 11.9, "entropy_at_298_K_J_mol_K": -149.5, "parting": ["Ti–C 2.07 Å, order 1.10", "Al–H 1.61 Å, order 0.60"], "forming": ["Ti–H 1.97 Å, order 0.33", "Al–C 2.78 Å, order 0.12"], "other_bonds_between_the_two": ["Ti–Al 3.02 Å, order 0.22", "Cl–Al 2.99 Å, order 0.14"], "charge_on_the_first_reactants_atoms_e": -0.05, "structure_Å": "Ti 0.00 0.00 0.00; C -0.04 -1.68 1.21; H 1.02 -1.84 1.47; H -0.39 -2.64 0.78; H -0.63 -1.46 2.12; Cl -0.26 -0.79 -2.05; Cl -0.77 1.88 0.85; Cl 2.17 0.35 0.05; Al -2.42 -1.79 -0.23; H -2.84 -2.62 1.04; H -1.95 -0.29 0.09; H -2.91 -2.17 -1.67"}, {"saddle_between": "an intermediate with both the old and the new bonds and the products' complex, by descents in DFT", "imaginary_mode_cm-1": "143i", "enthalpy_over_the_free_reactants_at_298_K_kJ_mol": {"ωB97M-V": -37.3, "PW6B95-D3(BJ)": -53.1, "PBE0-D3(BJ)": -55.8, "r²SCAN-D4": -57.8, "CCSD(T)": -44.8, "range": "20.5 kJ/mol, 41% of their mean size", "signs": "agree"}, "of_which_zero_point_kJ_mol": 14.9, "entropy_at_298_K_J_mol_K": -158.6, "parting": ["Ti–C 2.34 Å, order 0.57", "Al–H 1.71 Å, order 0.41"], "forming": ["Ti–H 1.78 Å, order 0.54", "Al–C 2.07 Å, order 0.64"], "other_bonds_between_the_two": ["Ti–Al 2.68 Å, order 0.39"], "charge_on_the_first_reactants_atoms_e": -0.01, "structure_Å": "Ti 0.00 0.00 0.00; C 0.26 -2.20 0.74; H -0.37 -2.99 1.20; H 0.58 -1.63 1.63; H 1.14 -2.68 0.30; Cl -1.01 0.54 1.87; Cl -0.70 1.60 -1.32; Cl 2.15 0.29 0.03; Al -1.16 -2.30 -0.76; H -0.49 -0.89 -1.46; H -0.87 -3.56 -1.66; H -2.56 -1.77 -0.25"}], "lowest_complexes_found": [{"what": "the products' complex", "enthalpy_over_the_free_reactants_at_298_K_kJ_mol": {"ωB97M-V": -97.0, "PW6B95-D3(BJ)": -97.7, "PBE0-D3(BJ)": -101.3, "r²SCAN-D4": -92.9, "range": "8.4 kJ/mol, 9% of their mean size", "signs": "agree"}, "entropy_at_298_K_J_mol_K": -135.6, "parting": ["Ti–C 4.05 Å, order 0.00", "Al–H 3.37 Å, order 0.00"], "forming": ["Ti–H 1.64 Å, order 0.93", "Al–C 1.94 Å, order 1.11"], "other_bonds_between_the_two": ["Ti–Al 2.94 Å, order 0.24", "Ti–H 1.77 Å, order 0.56", "Cl–Al 2.26 Å, order 0.64"], "charge_on_the_first_reactants_atoms_e": -0.1}, {"what": "the reactants' complex", "enthalpy_over_the_free_reactants_at_298_K_kJ_mol": {"ωB97M-V": -80.9, "PW6B95-D3(BJ)": -86.7, "PBE0-D3(BJ)": -88.6, "r²SCAN-D4": -84.5, "range": "7.7 kJ/mol, 9% of their mean size", "signs": "agree"}, "entropy_at_298_K_J_mol_K": -147.9, "parting": ["Ti–C 2.04 Å, order 1.19", "Al–H 1.70 Å, order 0.42"], "forming": ["Ti–H 1.80 Å, order 0.52", "Al–C 3.90 Å, order 0.00"], "other_bonds_between_the_two": ["Ti–Al 2.98 Å, order 0.24", "Cl–Al 2.23 Å, order 0.70"], "charge_on_the_first_reactants_atoms_e": 0.03}, {"what": "an intermediate with both the old and the new bonds", "enthalpy_over_the_free_reactants_at_298_K_kJ_mol": {"ωB97M-V": -37.2, "PW6B95-D3(BJ)": -51.0, "PBE0-D3(BJ)": -54.5, "r²SCAN-D4": -56.0, "range": "18.8 kJ/mol, 38% of their mean size", "signs": "agree"}, "entropy_at_298_K_J_mol_K": -149.7, "parting": ["Ti–C 2.22 Å, order 0.74", "Al–H 1.65 Å, order 0.46"], "forming": ["Ti–H 1.83 Å, order 0.47", "Al–C 2.14 Å, order 0.50"], "other_bonds_between_the_two": ["Ti–Al 2.80 Å, order 0.32", "H–Al 2.01 Å, order 0.13"], "charge_on_the_first_reactants_atoms_e": 0.04}]}], "rates": {"°C": [100, 200, 300, 400], "log10_rate_constant_cm3_per_molecule_and_s": {"ωB97M-V": [-14.3, -14.2, -14.0, -13.9], "PW6B95-D3(BJ)": [-13.0, -13.1, -13.1, -13.2], "PBE0-D3(BJ)": [-13.2, -13.3, -13.3, -13.3], "r²SCAN-D4": [-13.9, -13.8, -13.8, -13.7], "CCSD(T)": [-14.3, -14.2, -14.0, -13.9], "range": [1.3, 1.1, 0.9, 0.7]}, "ωB97M-V_log10_chance_per_collision": [-5.0, -4.9, -4.8, -4.7], "ωB97M-V_limited_at_300_°C_by": "a saddle", "ωB97M-V_tunnelling_factor_at_the_highest_saddle": [1.0, 1.0, 1.0, 1.0]}, "doubts": ["Some of these results are doubtful; see the notes after them."], "notes_on_the_results": {"doubts": ["DFT didn't confirm the potential's lowest saddle for a stage of the singlet path, so the one given is from its next, which was up to 39 kJ/mol higher.", "Its highest saddle lies below the free reactants in electronic energy, where transition-state theory overstates the rate. No barrier was sought on the way into the complex before it."]}, "run_times": ["search over shapes, conformers and spins, with the learned potential OrbMol-v2, 4 runs (4 to 8 atoms): 13 to 32 s each on 4 vCPUs (AMD EPYC, Intel Xeon).", "ωB97X-D3(BJ) relaxations and vibrations, and single points in four functionals, in PySCF, 2 runs (5 to 8 atoms): 83 to 237 s each on 8 vCPUs (AMD EPYC).", "ωB97X-D3(BJ) relaxations and vibrations, and single points in four functionals, in PySCF, 2 runs (4 to 7 atoms): 15 to 45 s each on 4 vCPUs (AMD EPYC).", "search for a reaction's path, with the learned potential OrbMol-v2, 2 runs (12 atoms): 181 to 427 s each on 16 vCPUs (AMD EPYC, Intel Xeon).", "ωB97X-D3(BJ) saddle search and vibrations, and single points in four functionals, in PySCF, 2 runs (12 atoms): 2,321 to 4,080 s each on 8 vCPUs (AMD EPYC, Intel Xeon).", "ωB97X-D3(BJ) relaxation of a complex, its vibrations, and single points in four functionals, in PySCF, 3 runs (12 atoms): 556 to 1,064 s each on 8 vCPUs (AMD EPYC, Intel Xeon).", "CCSD(T) in a triple-zeta basis, and MP2 in that and a quadruple-zeta one, in PySCF, 2 runs (12 atoms): 1,465 to 1,562 s each on 16 vCPUs (Intel Xeon).", "CCSD(T) in a triple-zeta basis, and MP2 in that and a quadruple-zeta one, in PySCF, 2 runs (5 to 8 atoms): 206 to 796 s each on 8 vCPUs (AMD EPYC, Intel Xeon).", "CCSD(T) in a triple-zeta basis, and MP2 in that and a quadruple-zeta one, in PySCF, 2 runs (4 to 7 atoms): 7 to 32 s each on 4 vCPUs (AMD EPYC)."]}